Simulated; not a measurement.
{"series": "The cleavage of diamond-cubic Si, with F between sites, 1 in 4 cells", "what_changes": "the plane", "about": "These values are gathered from the members' own records, and the series may have further members that aren't given here. A pair of members is compared in the methods that have both. The methods disagree on it if two put it in opposite orders, each by more than any stated margin, and it's otherwise too close to tell if one is within that margin. Signs are counted likewise. A percentage is null where the mean size is within the margin. Agreement between methods doesn't show that they're right.", "quantities": [{"quantity": "the change in the relaxed work of separation, in eV for each guest", "methods_and_checks": ["The work of separation is the energy to part the crystal at a cut, per unit area, and so is the sum of the two new faces' energies. The rigid one moves the two sides apart with no atom relaxed, and the traction is its slope with the opening. The relaxed work's change for each guest is the guest's energy on the new face less that in the crystal, which is the segregation energy in Rice and Wang's theory of embrittlement. A negative one weakens the crystal. The number of guests is fixed, as in a fast fracture, and every cell is neutral. r²SCAN relaxed a member in VASP 6.6.1 (a patched build), and any other functional is a single point on its structures, strained to its own lattice but for HSE06 and r²SCAN+rVV10. Values of this sort haven't been checked against measurements."], "members": [{"member": "(1 1 1)", "note": "The clean slab's relaxation reaches its held middle, whose bonds changed by up to 4.2% and whose forces reach 0.6 eV/Å. So a thicker slab may give a lower work. ", "r2SCAN": -3.23, "PBEsol": -2.41, "r2SCAN+rVV10": -3.2, "HSE06": -3.32}, {"member": "(1 1 0)", "note": "From either of two starts, a single point for PBEsol's value kept under half the moments of the state that it repeats, so it may be another magnetic state's. Even in the plane's own cell, the clean faces are a reconstruction that the search found, and which may need heat to form. Relaxed as they were cut, their work without spin is 0.48 J/m², or 14%, higher.", "r2SCAN": -3.15, "PBEsol": -2.63, "r2SCAN+rVV10": -3.11, "HSE06": -3.31}], "agreement": {"margin": 0.03, "all methods": {"on_each_member's_sign": {"agree": 2, "disagree": 0}, "on_each_pair's_order": {"agree": 0, "disagree": 1}}, "PBEsol against r2SCAN": {"on_each_member's_sign": {"agree": 2, "disagree": 0}, "on_each_pair's_order": {"agree": 0, "disagree": 1}, "mean_difference": 0.67, "mean_absolute_difference_as_percent_of_the_mean_size": 21.0, "mean_absolute_difference_in_changes_between_members_as_percent_of_their_mean_size": 375.0}, "r2SCAN+rVV10 against r2SCAN": {"on_each_member's_sign": {"agree": 2, "disagree": 0}, "on_each_pair's_order": {"agree": 1, "disagree": 0}, "mean_difference": 0.035, "mean_absolute_difference_as_percent_of_the_mean_size": 1.1, "mean_absolute_difference_in_changes_between_members_as_percent_of_their_mean_size": 12.5}, "HSE06 against r2SCAN": {"on_each_member's_sign": {"agree": 2, "disagree": 0}, "on_each_pair's_order": {"agree": 0, "disagree": 0, "too_close_to_tell": 1}, "mean_difference": -0.125, "mean_absolute_difference_as_percent_of_the_mean_size": 3.9, "mean_absolute_difference_in_changes_between_members_as_percent_of_their_mean_size": 87.5}}}, {"quantity": "the change in the peak of the rigid traction, in per cent", "methods_and_checks": ["The work of separation is the energy to part the crystal at a cut, per unit area, and so is the sum of the two new faces' energies. The rigid one moves the two sides apart with no atom relaxed, and the traction is its slope with the opening. The relaxed work's change for each guest is the guest's energy on the new face less that in the crystal, which is the segregation energy in Rice and Wang's theory of embrittlement. A negative one weakens the crystal. The number of guests is fixed, as in a fast fracture, and every cell is neutral. r²SCAN relaxed a member in VASP 6.6.1 (a patched build), and any other functional is a single point on its structures, strained to its own lattice but for HSE06 and r²SCAN+rVV10. Values of this sort haven't been checked against measurements."], "members": [{"member": "(1 1 1)", "note": "The clean slab's relaxation reaches its held middle, whose bonds changed by up to 4.2% and whose forces reach 0.6 eV/Å. So a thicker slab may give a lower work. ", "r2SCAN": -22.3, "PBEsol": -20.8, "r2SCAN+rVV10": -21.3}, {"member": "(1 1 0)", "note": "From either of two starts, a single point for PBEsol's value kept under half the moments of the state that it repeats, so it may be another magnetic state's. Even in the plane's own cell, the clean faces are a reconstruction that the search found, and which may need heat to form. Relaxed as they were cut, their work without spin is 0.48 J/m², or 14%, higher.", "r2SCAN": -14.1, "PBEsol": -12.5, "r2SCAN+rVV10": -13.5}], "agreement": {"margin": 1.0, "all methods": {"on_each_member's_sign": {"agree": 2, "disagree": 0}, "on_each_pair's_order": {"agree": 1, "disagree": 0}}, "PBEsol against r2SCAN": {"on_each_member's_sign": {"agree": 2, "disagree": 0}, "on_each_pair's_order": {"agree": 1, "disagree": 0}, "mean_difference": 1.55, "mean_absolute_difference_as_percent_of_the_mean_size": 8.5, "mean_absolute_difference_in_changes_between_members_as_percent_of_their_mean_size": 1.2}, "r2SCAN+rVV10 against r2SCAN": {"on_each_member's_sign": {"agree": 2, "disagree": 0}, "on_each_pair's_order": {"agree": 1, "disagree": 0}, "mean_difference": 0.8, "mean_absolute_difference_as_percent_of_the_mean_size": 4.4, "mean_absolute_difference_in_changes_between_members_as_percent_of_their_mean_size": 4.9}}}]}